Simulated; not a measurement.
{"title": "Diffusion of He through WC, as an interstitial", "series": ["He in conducting carbides, between the sites", "Light impurities in WC, between the sites"], "method": "Plane-wave PAW DFT in VASP 6.6.1, in a neutral periodic cell of the ideal crystal, of fixed size, with no spin–orbit coupling. The supercells have no spin, though PBEsol tested the guest's main structures for a moment. The learned potentials PET-MAD-S 1.6 and PET-OMAD-S 1.0 proposed structures and shaped the optimiser's steps, and give none of the values. r²SCAN relaxed them with quicker settings: a coarse 2×2×2 k-mesh, a smearing of 0.2 eV, a cutoff of 400 eV, and softer PAW datasets, some with fewer semicore shells. Those also gave the guest's force constants, by central differences with the host held still. Its final energies are single points at 500 eV, with the recommended or harder datasets, on a 5×5×5 mesh in the coarse mesh's density (Harris's energy), extrapolated from a smearing of 0.1 eV to none. For those each structure was given any symmetry that it had within 0.1 Å, and stretched to those datasets' lattice, which was relaxed at 800 eV. r²SCAN+rVV10, PBEsol and RPBE gave single points at those structures on the coarse mesh, stretched to each one's own lattice (for r²SCAN+rVV10 only to first order, by the pressure), and take r²SCAN's correction for the mesh and its force constants. Each relaxed its own gases and elements.", "search": "Between them the potentials found 8 forms and tried 69 paths. r²SCAN's runs on those that could matter numbered 11 for single points, 4 for relaxations and 5 for searches for saddles. Each new saddle that converged was followed down to its ends. Twenty random cases were searched again, harder and from another seed but with the same potentials. They gave no path that was over 0.02 eV (1%) lower. The guest may push out a host atom that stays near, but the crystal has no other defect. In a real film, grain boundaries are often much faster than the lattice.", "definitions": "A migration barrier is the highest saddle of the lowest path found on which the guest can travel without end in those directions, over its lowest form. Directions are on the conventional cell's three axes. The diffusivity is a lone interstitial's, from harmonic transition-state theory for each hop found, summed over the crystal's network of them. It counts only the guest's own vibrations, and leaves out the host's, tunnelling, recrossing, expansion, melting and changes of phase. The theory fails where a barrier is under a few kT, and an error of 0.1 eV is 0.75 decades at 400 °C. The activation energy and D₀ are those of the tangent to ln D against 1/kT. The permeability is the interstitials' steady flux times a film's thickness, with 1 bar of each named gas on one side and no guest on the other. It assumes a dilute solution, surfaces in equilibrium with the gases, and that no compound of the guest forms, so under a reactive gas it's only a coefficient, to be scaled down to the guest's real activity. A relaxation volume is the defect's swelling of the crystal at a fixed shape: the rise in the cell's pressure times its volume, over the bulk modulus for an even scaling of the perfect crystal. A free crystal's can differ much where the crystal is anisotropic or its atoms shift under pressure, and a small one even in sign. The strain energy is roughly what the even swelling would release, and hasn't been taken off.", "known_errors": "We found no sound measurement for this sort of guest and host, so these values are unchecked. In tests, a still finer mesh moved barriers by up to 0.04 eV (3%) in eight cases, harder datasets at 600 eV by up to 0.01 eV (1%) in six, and a self-consistent density by as much in five. The fine mesh's own correction can be 0.2 eV (about 10%), so the path that the coarse one chose may not be quite the lowest. The cell's size wasn't tested. Relaxation volumes come from the coarse mesh, and were up to 12% off for five interstitials, and probably about 20% for copper's vacancy, though one doubtful test gave 50%. A hop that seemed to lie well under the highest had only one single point, which can miss its top.", "host": {"name": "WC", "structure": "WC type", "space_group": "P-6m2 (187)", "r²SCAN lattice constants, Å": [2.917, 2.917, 2.839], "r²SCAN bulk modulus, under a uniform stretch with no relaxation, GPa": 405, "supercell": "128 sites, about 11 Å or more from their images", "formation energy, eV per atom": {"r²SCAN": -0.21, "r²SCAN+rVV10": -0.21, "PBEsol": -0.23, "RPBE": -0.19}, "r²SCAN mean Bader charges, e": {"W": 1.43, "C": -1.43}}, "traps": "In r²SCAN, the C vacancy binds this guest by 1.39 eV. In r²SCAN, the W vacancy binds this guest by 3.88 eV. Such traps lower the effective diffusivity, but not the steady permeation by interstitials.", "values": {"migration barrier along [0 0 1], eV": {"static": {"r²SCAN": 1.22, "r²SCAN+rVV10": 1.22, "PBEsol": 1.0, "RPBE": 0.87}, "with zero-point energies": {"r²SCAN": 1.22, "r²SCAN+rVV10": 1.22, "PBEsol": 0.99, "RPBE": 0.87}}, "migration barrier in all three dimensions, eV": {"static": {"r²SCAN": 2.06, "r²SCAN+rVV10": 2.08, "PBEsol": 1.81, "RPBE": 1.75}, "with zero-point energies": {"r²SCAN": 2.04, "r²SCAN+rVV10": 2.06, "PBEsol": 1.79, "RPBE": 1.74}}, "agreement": "r²SCAN, r²SCAN+rVV10, PBEsol and RPBE put the lowest static barrier from 0.87 to 1.22 eV, a spread of 29% of r²SCAN's value.", "diffusivity in the fastest direction": {"direction, in r²SCAN at 400 °C": "along [0 0 1]", "log₁₀ D, with D in m²/s": {"100 °C": {"r²SCAN": -22.9, "r²SCAN+rVV10": -22.9, "PBEsol": -19.8, "RPBE": -18.2}, "400 °C": {"r²SCAN": -15.5, "r²SCAN+rVV10": -15.5, "PBEsol": -13.8, "RPBE": -12.9}, "800 °C": {"r²SCAN": -12.0, "r²SCAN+rVV10": -12.0, "PBEsol": -11.0, "RPBE": -10.4}}, "activation energy at 400 °C, eV": {"r²SCAN": 1.23, "r²SCAN+rVV10": 1.23, "PBEsol": 1.0, "RPBE": 0.88}, "log₁₀ D₀ at 400 °C, with D₀ in m²/s": {"r²SCAN": -6.3, "r²SCAN+rVV10": -6.3, "PBEsol": -6.3, "RPBE": -6.3}}, "diffusivity in the slowest direction": {"direction, in r²SCAN at 400 °C": "within the (0 0 1) plane", "log₁₀ D, with D in m²/s": {"100 °C": {"r²SCAN": -33.9, "r²SCAN+rVV10": -34.2, "PBEsol": -30.4, "RPBE": -29.7}, "400 °C": {"r²SCAN": -21.6, "r²SCAN+rVV10": -21.8, "PBEsol": -19.7, "RPBE": -19.3}, "800 °C": {"r²SCAN": -15.9, "r²SCAN+rVV10": -16.0, "PBEsol": -14.7, "RPBE": -14.4}}, "activation energy at 400 °C, eV": {"r²SCAN": 2.04, "r²SCAN+rVV10": 2.06, "PBEsol": 1.78, "RPBE": 1.73}, "log₁₀ D₀ at 400 °C, with D₀ in m²/s": {"r²SCAN": -6.4, "r²SCAN+rVV10": -6.4, "PBEsol": -6.3, "RPBE": -6.3}}, "log₁₀ of the permeability in the fastest direction, in atoms m⁻¹ s⁻¹": {"under He": {"100 °C": {"r²SCAN": -73.6, "r²SCAN+rVV10": -73.3, "PBEsol": -70.6, "RPBE": -73.3}, "400 °C": {"r²SCAN": -33.6, "r²SCAN+rVV10": -33.5, "PBEsol": -32.0, "RPBE": -33.5}, "800 °C": {"r²SCAN": -15.1, "r²SCAN+rVV10": -15.0, "PBEsol": -14.1, "RPBE": -15.0}}}}, "the lowest form, in r²SCAN": {"form": "The guest lies 1.68 Å from the nearest site, which is one of W.", "guest's nearest atoms' distances, Å": {"W": [1.83, 1.83, 1.83], "C": [2.22, 2.22, 2.22, 2.22, 2.22, 2.22]}, "guest's Bader charge, e": -0.09, "guest's Bader volume, Å³": 3.0, "quanta of the guest's vibrations, meV": [32, 117, 117], "relaxation volume, Å³": 4.3, "strain energy of the fixed cell, eV": 0.02, "atoms around the guest (x y z from it, Å)": "W -1.58 -0.91 0.00; W 1.58 -0.91 0.00; W 0.00 1.83 0.00; C -1.49 0.86 1.42; C -1.49 0.86 -1.42; C 1.49 0.86 1.42; C 1.49 0.86 -1.42; C 0.00 -1.72 1.42; C 0.00 -1.72 -1.42; W -1.46 -0.84 2.84; W -1.46 -0.84 -2.84; W 1.46 -0.84 2.84; W 1.46 -0.84 -2.84; W 0.00 1.68 2.84; W 0.00 1.68 -2.84; W -2.93 1.69 0.00; W 2.93 1.69 0.00; W 0.00 -3.38 0.00"}, "the highest saddle for travel along [0 0 1], in r²SCAN": {"on a hop in which": "the guest moves 2.84 Å", "form": "The guest lies 1.68 Å from the nearest site, which is one of C.", "guest's nearest atoms' distances, Å": {"C": [1.81, 1.81, 1.81], "W": [2.24, 2.24, 2.24, 2.24, 2.24, 2.24]}, "guest's Bader charge, e": -0.18, "guest's Bader volume, Å³": 2.8, "quanta of the guest's vibrations across the path, meV": [131, 131], "relaxation volume, Å³": 4.8, "strain energy of the fixed cell, eV": 0.02, "atoms around the guest (x y z from it, Å)": "C -1.57 0.91 0.00; C 1.57 0.91 0.00; C 0.00 -1.81 0.00; W -1.49 -0.86 -1.43; W -1.49 -0.86 1.43; W 1.49 -0.86 -1.43; W 1.49 -0.86 1.43; W 0.00 1.72 -1.43; W 0.00 1.72 1.43; C -1.46 0.85 2.84; C -1.46 0.85 -2.84; C 1.46 0.85 2.84; C 1.46 0.85 -2.84; C 0.00 -1.69 2.84; C 0.00 -1.69 -2.84; C 0.00 3.38 0.00; C 2.92 -1.69 0.00; C -2.92 -1.69 0.00"}, "the highest saddle for travel in all three dimensions, in r²SCAN": {"on a hop in which": "the guest moves 1.06 Å", "form": "The guest lies 0.81 Å from the nearest site, which is one of C. Site with no atom of its own within 0.7 Å: C (0.8 Å from the guest). An atom of C (1.7 Å from the guest) lies off the sites, or shares one.", "guest's nearest atoms' distances, Å": {"C": [1.7], "W": [1.8, 1.8]}, "guest's Bader charge, e": -0.1, "guest's Bader volume, Å³": 3.2, "quanta of the guest's vibrations across the path, meV": [93, 142], "relaxation volume, Å³": 6.4, "strain energy of the fixed cell, eV": 0.04, "atoms around the guest (x y z from it, Å)": "C -1.47 -0.85 0.00; W 0.84 0.48 -1.51; W 0.84 0.48 1.51; C 2.23 -0.38 0.00; C 0.79 2.12 0.00; W -0.72 -2.14 -1.45; W -0.72 -2.14 1.45; W -2.21 0.45 -1.45; W -2.21 0.45 1.45; C -0.71 -0.41 2.84; C -0.71 -0.41 -2.84; C -2.17 2.10 0.00; C 0.73 -2.93 0.00; W 2.21 -2.08 -1.42; W 2.21 -2.08 1.42; W -0.70 2.95 -1.42; W -0.70 2.95 1.42"}, "path": {"about": "These hops can be repeated without end, with any steps between forms that differ by under 0.35 Å, which are taken to have no barrier and aren't listed. Energies here are r²SCAN's with the quicker settings, which can be 0.1 eV or more off, over form A, which is the lowest. A form with no energy wasn't fully relaxed in DFT, and its shape may be a learned potential's.", "forms": {"A": {"energy, eV": 0.0, "form": "The guest lies 1.68 Å from the nearest site, which is one of W.", "guest's nearest atoms' distances, Å": {"W": [1.83, 1.83, 1.83], "C": [2.22, 2.22, 2.22, 2.22, 2.22, 2.22]}}}, "hops": [{"from": "A", "to": "A", "in which": "the guest moves 2.84 Å", "top, eV": 1.26}]}, "run_times": ["a perfect crystal, relaxed in r²SCAN in VASP, 4 runs (1 to 2 atoms): 68 to 289 s each on 32 vCPUs (AMD EPYC, Intel Xeon).", "a perfect crystal, relaxed in PBEsol in VASP, 3 runs (1 to 2 atoms): 49 to 114 s each on 32 vCPUs (AMD EPYC).", "a perfect crystal, relaxed in RPBE in VASP, 3 runs (1 to 2 atoms): 35 to 168 s each on 32 vCPUs (AMD EPYC, Intel Xeon).", "a perfect crystal, relaxed in r²SCAN+rVV10 in VASP, 3 runs (1 to 2 atoms): 68 to 114 s each on 32 vCPUs (AMD EPYC).", "a reference gas, relaxed in r²SCAN in VASP, with its vibrations (1 atoms): 48 s on 16 vCPUs (AMD EPYC).", "a reference gas, relaxed in PBEsol in VASP, with its vibrations (1 atoms): 33 s on 16 vCPUs (AMD EPYC).", "a reference gas, relaxed in RPBE in VASP, with its vibrations (1 atoms): 43 s on 16 vCPUs (AMD EPYC).", "a reference gas, relaxed in r²SCAN+rVV10 in VASP, with its vibrations (1 atoms): 65 s on 16 vCPUs (AMD EPYC).", "single points in r²SCAN and r²SCAN+rVV10 in VASP, with Bader charges by critic2, and r²SCAN's levels on the fine mesh, 5 runs (128 to 129 atoms): 2,601 to 7,831 s each on 32 vCPUs (AMD EPYC, Intel Xeon).", "a PBEsol single point in VASP, on the coarse mesh, 5 runs (128 to 129 atoms): 652 to 990 s each on 16 vCPUs (AMD EPYC, Intel Xeon).", "a RPBE single point in VASP, on the coarse mesh, 5 runs (128 to 129 atoms): 796 to 1,352 s each on 16 vCPUs (AMD EPYC, Intel Xeon).", "a search for forms and paths with the learned potential PET-MAD-S 1.6, which only proposes structures (129 atoms): 977 s on 8 vCPUs (AMD EPYC).", "a search for forms and paths with the learned potential PET-OMAD-S 1.0, which only proposes structures (129 atoms): 624 s on 8 vCPUs (AMD EPYC).", "the choice of the next runs, with any further paths from the learned potential PET-MAD-S 1.6, 8 runs: 1 to 54 s each on 4 vCPUs (AMD EPYC, Intel Xeon).", "a r²SCAN single point in VASP, to screen a proposed structure, 11 runs (129 atoms): 605 to 1,700 s each on 16 vCPUs (AMD EPYC, Intel Xeon).", "a r²SCAN relaxation in VASP, with the guest's force constants, 4 runs (129 atoms): 1,897 to 2,564 s each on 32 vCPUs (AMD EPYC, Intel Xeon).", "a r²SCAN search for a saddle in VASP, with the guest's force constants and a descent to its ends, 4 runs (129 atoms): 3,250 to 8,218 s each on 32 vCPUs (AMD EPYC, Intel Xeon).", "a r²SCAN search for a saddle in VASP, from an elastic band, with the guest's force constants and a descent to its ends (129 atoms): 6,146 s on 32 vCPUs (Intel Xeon).", "PBEsol single points in VASP, with and without spin, 2 runs (129 atoms): 1,413 to 2,089 s each on 16 vCPUs (AMD EPYC)."]}